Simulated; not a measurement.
{"formula": "Ba4GaIr2O10", "space_group": "Cmc2_1", "property": "magnetic ground state among collinear orders", "method": {"name": "r²SCAN", "program": "The DFT code, and the DFT code for spin–orbit coupling, in r²SCAN's locally collinear form", "known_error": "On insulators without a U in our tests, it told rightly whether a magnet has a net moment or is an antiferromagnet in 124 of 135, missed measured ordered moments by 0.4 μB on average, and gave an order to 9 of 22 that really have none. Its competing phases and elements may have used any of our builds. Put on one zero, their energies agreed within 0.13 meV per atom in nine of ten, but about one magnetic run in fifty ended in another state."}, "notes": ["The moments are spins alone, and a site's is that within a sphere whose radius is about 0.4 of its atom's shortest bond.", "A label such as Ir1 counts that element's sites, in the structure's order.", "The values with spin–orbit coupling rest on a further run, with no atom moved and the spins started along c. All the others leave it out."], "caution": "Some of these results are doubtful; see the notes after them.", "values": {"magnetic_order": "antiferromagnetic", "kind_of_order_is_decided_in_this_method": true, "net_moment_μB_per_formula_unit": 0.0, "site_moments_μB": {"Ir1": [0.3, -0.3], "Ir2": [0.04, -0.04], "O6": [0.08, -0.08], "O7": [0.08, -0.08]}, "with_spin_orbit": {"sizes_of_spin_moments_μB": {"Ir": {"from": 0.06, "to": 0.23}}}, "without_it_on_the_same_k_points": {"sizes_of_spin_moments_μB": {"Ir": {"from": 0.04, "to": 0.31}}}, "list_of_orders": [{"order": "the ground state's order (spins opposed in all of the Ir1–Ir1 pairs at 5.75 Å, half at 7.30 Å and all at 7.40 Å)", "energy_meV_per_magnetic_atom": -11.3}, {"order": "spins opposed in all of the Ir1–Ir1 pairs at 5.75 Å, half at 7.30 Å and none at 7.40 Å", "energy_meV_per_magnetic_atom": -10.9}, {"order": "parallel spins", "energy_meV_per_magnetic_atom": 0}, {"order": "spins opposed in none of the Ir1–Ir1 pairs at 5.75 Å, none at 7.30 Å and all at 7.40 Å", "energy_meV_per_magnetic_atom": 5.3}]}, "structure": {"cell": {"a": 5.746, "b": 13.438, "c": 13.054}, "sites": [["Ba", "4a", 0, 0.0061, 0], ["Ba", "4a", 0, 0.2126, 0.2379], ["Ba", "4a", 0, 0.2861, 0.521], ["Ba", "4a", 0, 0.4874, 0.7639], ["Ga", "4a", 0, 0.3904, 0.0348], ["Ir", "4a", 0, 0.1301, 0.7342], ["Ir", "4a", 0, 0.2447, 0.8844], ["O", "4a", 0, 0.0145, 0.2239], ["O", "4a", 0, 0.2064, 0.03], ["O", "4a", 0, 0.2863, 0.733], ["O", "4a", 0, 0.4739, 0.5468], ["O", "8b", 0.221, 0.354, 0.92], ["O", "8b", 0.2287, 0.1333, 0.8498], ["O", "8b", 0.2471, 0.1378, 0.6315]], "relaxed_in": "r²SCAN", "starting_structure": "a guess, made by putting other elements into another crystal's structure, and relaxing or resizing it with learned potentials"}, "ground_state": {"method": "r²SCAN", "program": "The DFT code, and the DFT code for spin–orbit coupling, in r²SCAN's locally collinear form", "energy_above_hull_meV_per_atom": 13}, "notes_on_the_results": {"notes": ["The two runs' gaps are 0.17 eV with the coupling and 0.17 eV without it. The gap with the coupling is given as it stands, so its difference from the ground state's own gap includes the change of PAW data. With the coupling, single spins ended up to 79° from their starting order and axis, so its changes include that.", "With spin–orbit coupling, Ir's spin density can point many ways within each atom, and r²SCAN has no unique form for that. The run with it takes the locally collinear form, which follows the spin's direction at each point. The gap and Ir's spin can depend strongly on that choice, and on the code. The projected form, which is the DFT code's default and takes only the spin along one axis, tends to give narrower gaps, and the multicollinear form wider ones. None is known to be the most accurate.", "The integral of the spin density's size, whatever its direction, is 1.09 μB per formula unit with the coupling and 1.03 without it.", "By their coarse meshes of k-points, the list's energies can be several meV off.", "Spins are opposed in all of the Ir1–Ir1 pairs at 5.75 Å and in half at 7.31 Å. The spins form (110) layers 1.4 to 3.9 Å apart, two up and two down.", "This is the lowest state found from nine collinear starts. The list's distances and energies, per magnetic atom, are from rougher runs with fewer k-points, on the structure relaxed from parallel spins. With the two compared states relaxed and with the full k-points, this state lies 13.7 meV per magnetic atom below parallel spins. The list leaves out further states, from +6.1 up. The atoms that count as magnetic here are half of the Ir.", "In r²SCAN, a gap as narrow as this crystal's is often half the real one, or less."]}}